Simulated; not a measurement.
{"formula": "PtVTe5", "space_group": "Cmcm", "property": "magnetic ground state among collinear orders", "method": {"name": "r²SCAN+rVV10", "program": "dft", "known_error": "On metals of V to Ni other than oxides and halides in our tests, it told rightly whether a magnet has a net moment or is an antiferromagnet in 82 of 96, made strong magnets' net moments 14% too large on average, and gave moments to 13 of 22 that have no magnetic order. Its competing phases and elements may have used any of our builds. Put on one zero, their energies agreed within 0.13 meV per atom in nine of ten, but about one magnetic run in fifty ended in another state."}, "notes": ["The moments are spins alone, and a site's is that within a sphere whose radius is about 0.4 of its atom's shortest bond.", "The values with spin–orbit coupling rest on a further run, with no atom moved and the spins started along c. All the others leave it out.", "Plain r²SCAN's moments in the antiferromagnetic metals that we tested were about right where the measured ones are large, but 1 to 2 μB too high where those are about 2 μB or less. Plain r²SCAN also gives moments, small or large, to many metals that have no magnetic order."], "caution": "Some of these results are doubtful; see the notes after them.", "structure": {"cell": {"a": 3.7, "b": 13.142, "c": 15.443}, "sites": [["Pt", "4a", 0, 0, 0], ["V", "4c", 0, 0.4886, 0.25], ["Te", "4c", 0, 0.8334, 0.25], ["Te", "8f", 0, 0.0997, 0.1503], ["Te", "8f", 0, 0.3897, 0.0842]], "relaxed_in": "r²SCAN+rVV10", "starting_structure": "a guess, made by putting other elements into another crystal's structure, and relaxing or resizing it with learned potentials"}, "values": {"magnetic_order": "antiferromagnetic", "kind_of_order_is_decided_in_this_method": true, "net_moment_μB_per_formula_unit": 0.0, "site_moments_μB": {"V": [0.92, -0.92]}, "with_spin_orbit": {"sizes_of_spin_moments_μB": {"V": 1.02}}, "without_it_on_the_same_k_points": {"sizes_of_spin_moments_μB": {"V": 0.96}}, "list_of_orders": [{"order": "the ground state's order (spins opposed in all of the V–V pairs at 3.68 Å, half at 6.86 Å and none at 7.72 Å)", "energy_meV_per_magnetic_atom": -22}, {"order": "spins opposed in all of the V–V pairs at 3.68 Å, half at 6.86 Å and half at 7.72 Å", "energy_meV_per_magnetic_atom": -19.6}, {"order": "spins opposed in all of the V–V pairs at 3.68 Å, half at 6.86 Å and all at 7.72 Å", "energy_meV_per_magnetic_atom": -17.0}, {"order": "spins opposed in half of the V–V pairs at 3.68 Å, 3/4 at 6.86 Å and none at 7.72 Å", "energy_meV_per_magnetic_atom": -7.4}, {"order": "parallel spins (0.1 μB on V)", "energy_meV_per_magnetic_atom": 0}]}, "ground_state": {"method": "r²SCAN+rVV10", "program": "dft", "energy_above_hull_meV_per_atom": 106}, "notes_on_the_results": {"notes": ["By their coarse meshes of k-points, the list's energies can be several meV off.", "Spins are opposed in all of the V–V pairs at 3.70 Å. The spins form alternating (110) layers, 3.6 Å apart.", "This is the lowest state found from 12 collinear starts. The list's distances and energies, per V, are from rougher runs with fewer k-points, on the structure relaxed from parallel spins. With the two compared states relaxed and with the full k-points, this state lies 22 meV per V below parallel spins. The list leaves out further states, from −6.6 up."]}}